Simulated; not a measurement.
{"property": "segregation of a dopant, solute or vacancy to a planar fault", "host": "C", "host_structure": "diamond-cubic", "fault": "coherent twin boundary on (1 1 1)", "guest": "Bi on a site of C, neutral, with its carrier, as in a heavily doped crystal", "series": ["Guests on sites of C at the coherent twin boundary on (1 1 1) in diamond-cubic C"], "definition": "A segregation energy is that of the cell with the guest at a site, less that with it at the reference, 9.0 Å from the fault's middle. A negative one means that the fault binds the guest. The record is for this charge alone, which needn't be the stable one. The dopant's carrier stays in the cell, at 4.1×10²⁰ per cm³, so a shallow one stands for a heavily doped crystal, and not for a lone neutral dopant.", "method": "r²SCAN, with plane waves and PAW, in a fixed periodic cell of 432 sites, in which the faults lie 19 Å apart and the guest 8.7 Å from its images. The learned potential PET-MAD, which knows no charge, relaxed 24 starts, with the guest or its neighbours pushed off each site. r²SCAN relaxed every atom, from each ideal site, shaken and without symmetry. The plane waves faded out smoothly about a cutoff of 390 eV, with Gaussian smearing of 0.05 eV, and energies are taken to zero width. It was relaxed on 4×4×1 k-points, and its energy is on 8×8×1. The DFT code's search for lower electronic states ran on each final structure, and included magnetic ones. HSE06 and PBEsol repeated the main sites as single points on r²SCAN's structures, at 390 and 390 eV. The structures were scaled by 0.998 for PBEsol, which brings the pure host to that functional's own volume. HSE06 took the coarser mesh, and its energies add r²SCAN's change from that to the finer one. There is no spin–orbit coupling, and no vibration or temperature. Neighbours are listed out to 1.88 Å, or to 1.22 times the nearest one's distance if that is more.", "known_errors": "No segregation energy has been checked against a measurement. Wider or longer cells moved ten guests' energies by 0.003 eV (3%) on average, and at most by 0.019. A search with about three times the starts, and harder shakes, changed one of 32 cases drawn at random by over 0.01 eV: an interstitial H, by 0.08. None of those guests had a lone pair.", "segregation_energy_on_the_site_nearest_the_fault's_middle_eV": {"r2SCAN": -0.525, "HSE06": -0.494, "PBEsol": -0.481}, "lowest_site_near_the_fault": {"height_ang": -1.3, "segregation_energy_eV": {"r2SCAN": -0.641, "HSE06": -0.613, "PBEsol": -0.578}}, "sites": [{"height_ang": -0.78, "segregation_energy_eV": {"r2SCAN": -0.525, "HSE06": -0.494, "PBEsol": -0.481}, "r2SCAN": {"without_the_guest": {"stacking": "hexagonal", "neighbours_ang": "3 C at 1.543, 1 C at 1.565", "bader_charge_e": -0.01}, "neighbours_ang": "3 C at 1.964, 1 C at 1.989", "move_off_the_site_ang": 0.08, "bader_charge_e": 1.51, "moment_muB": 0.15, "segregation_on_the_coarser_mesh_eV": -0.525}}, {"height_ang": -1.3, "segregation_energy_eV": {"r2SCAN": -0.641, "HSE06": -0.613, "PBEsol": -0.578}, "r2SCAN": {"without_the_guest": {"stacking": "cubic", "neighbours_ang": "4 C at 1.542", "bader_charge_e": 0.01}, "neighbours_ang": "4 C at 1.979", "move_off_the_site_ang": 0.01, "bader_charge_e": 1.55, "moment_muB": 0.15, "segregation_on_the_coarser_mesh_eV": -0.64}}, {"height_ang": -2.84, "r2SCAN": {"without_the_guest": {"stacking": "cubic", "neighbours_ang": "4 C at 1.541", "bader_charge_e": 0.0}, "neighbours_ang": "4 C at 1.959", "move_off_the_site_ang": 0.03, "bader_charge_e": 1.53, "moment_muB": 0.14, "segregation_on_the_coarser_mesh_eV": 0.263}}, {"height_ang": -3.35, "segregation_energy_eV": {"r2SCAN": 0.036}, "r2SCAN": {"without_the_guest": {"stacking": "cubic", "neighbours_ang": "4 C at 1.542", "bader_charge_e": 0.0}, "neighbours_ang": "3 C at 1.961, 1 C at 1.983", "move_off_the_site_ang": 0.05, "bader_charge_e": 1.52, "moment_muB": 0.15, "segregation_on_the_coarser_mesh_eV": 0.036}}, {"height_ang": -7.46, "segregation_energy_eV": {"r2SCAN": 0.002}, "r2SCAN": {"without_the_guest": {"stacking": "cubic", "neighbours_ang": "4 C at 1.541", "bader_charge_e": 0.0}, "neighbours_ang": "3 C at 1.960, 1 C at 1.983", "move_off_the_site_ang": 0.05, "bader_charge_e": 1.53, "moment_muB": 0.14, "segregation_on_the_coarser_mesh_eV": 0.002}}, {"height_ang": -9.01, "role": "the reference", "stands_at_eV": 0.0, "r2SCAN": {"without_the_guest": {"stacking": "cubic", "neighbours_ang": "4 C at 1.541", "bader_charge_e": 0.0}, "neighbours_ang": "3 C at 1.960, 1 C at 1.983", "move_off_the_site_ang": 0.05, "bader_charge_e": 1.53, "moment_muB": 0.14}}], "relaxation_volume_at_the_reference_from_the_cell's_pressure_r2SCAN_ang3": 20.7, "clean_fault_r2SCAN": {"energy_mJ_per_m2": 122, "expansion_along_the_normal_ang": 0.028, "volume_for_each_site_ang3": 5.65}, "perfect_crystal_r2SCAN": {"space_group": "Fd-3m (227)", "unstrained_cell_to_which_the_indices_refer": {"a_ang": 3.56, "b_ang": 3.56, "c_ang": 3.56, "alpha": 90.0, "beta": 90.0, "gamma": 90.0}, "bulk_modulus_at_fixed_shape_and_sites_GPa": 452, "unstrained_gap_eV": 4.36}, "structures_r2SCAN": {"about": "The atoms are those nearest the guest, in Å from it, with z along the fault's normal.", "cell_ang": [[7.551, -4.36, 0.0], [0.0, 8.72, 0.0], [0.0, 0.0, 37.051]], "at_a_height_of_-0.78_ang": ["Bi 0.000 0.000 0.000", "C -1.572 0.907 -0.751", "C 0.000 -1.815 -0.751", "C 1.572 0.907 -0.751", "C 0.000 0.000 1.989", "C -1.287 0.743 2.135", "C 0.000 -1.486 2.135", "C 1.287 0.743 2.135", "C 1.331 2.237 -0.108", "C 2.603 0.034 -0.108", "C -1.272 -2.271 -0.108", "C 1.272 -2.271 -0.108", "C -2.603 0.034 -0.108", "C -1.331 2.237 -0.108", "C -1.322 0.763 -2.219", "C 0.000 -1.527 -2.219", "C 1.322 0.763 -2.219"], "at_the_reference": ["Bi 0.000 0.000 0.000", "C 1.576 0.910 -0.729", "C 0.000 -1.819 -0.729", "C -1.576 0.910 -0.729", "C 0.000 0.000 1.983", "C -1.284 -0.741 2.136", "C 1.284 -0.741 2.136", "C 0.000 1.483 2.136", "C 1.326 2.238 -0.082", "C 2.601 0.029 -0.082", "C -1.275 -2.268 -0.082", "C 1.275 -2.268 -0.082", "C -2.601 0.029 -0.082", "C -1.326 2.238 -0.082", "C 1.324 0.764 -2.196", "C 0.000 -1.529 -2.196", "C -1.324 0.764 -2.196"]}, "run_times": ["r²SCAN relaxation of the perfect crystal, in the DFT code (2 atoms): 6 s on 8 vCPUs (AMD EPYC).", "r²SCAN relaxation of a fault, with single points of it and of the perfect crystal, in the DFT code (36 atoms): 49 s on 16 vCPUs (AMD EPYC).", "a search of a guest's sites and forms on the learned potential PET-MAD (432 atoms): 553 s on 32 vCPUs (AMD EPYC).", "r²SCAN runs of the wide cell without a guest, in the DFT code, 2 runs (432 atoms): 95 to 683 s each on 16 vCPUs (Intel Xeon).", "r²SCAN relaxation and single point of a guest at one site, in the DFT code, 4 runs (432 atoms): 3,237 to 5,834 s each on 16 vCPUs (AMD EPYC, Intel Xeon).", "r²SCAN relaxation and single point of a guest at one site, in the DFT code, 2 runs (432 atoms): 164 to 234 s each on one H100.", "HSE06 single points on r²SCAN's structures, in the DFT code (432 atoms): 151 s on one H100.", "PBEsol search for the perfect crystal's volume, in the DFT code (2 atoms): 3 s on 8 vCPUs (AMD EPYC).", "PBEsol single points on r²SCAN's structures, in the DFT code, 3 runs (432 atoms): 1,268 to 1,711 s each on 16 vCPUs (AMD EPYC 9755, Intel Xeon)."]}